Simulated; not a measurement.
{"formula": "Gd3AcV4O16", "space_group": "C222", "property": "effective masses", "method": {"name": "r²SCAN without spin–orbit coupling or phonons, as the bare bands' conductivity masses, averaged over each edge's carriers at 300 K", "program": "The DFT code and BoltzTraP2 26.3.1"}, "notes": ["A carrier's mass is the harmonic mean over directions.", "The distance to the next band is the least at one k-point, among the states within 0.1 eV of the edge.", "A density-of-states mass is that of one band with both spins which would hold as many carriers.", "Spin–orbit coupling on its heavy atoms can change the masses markedly.", "The moments are held in their order, which a real crystal may have lost at 300 K. Another order, even of nearly the same energy, can halve or double a heavy mass.", "The calculated cell is nearly 2 copies of a smaller one. That folds the bands, so the next band can be the same one, brought from another wavevector.", "The remaining notes are on the crystal's structure and ground state.", "In a wide-gap oxide of Ti, V, Nb, Ta, Mo or W, the gap in r²SCAN is typically 0 to 15% below the measured edge of absorption, by our tests.", "r²SCAN can choose the wrong magnetic order, or give one to a crystal that really has none."], "caution": "Some of these results are doubtful; see the notes after them.", "values": {"electron_mass_mₑ": 1.3, "electron_masses_by_direction_mₑ": {"along a": 1.1, "along b": 1.4, "along c": 1.4}, "electron_density_of_states_mass_mₑ": 0.92, "effective_density_of_conduction_states_at_300_K_per_cm3": 2.2e+19, "distance_to_the_next_conduction_band_of_its_spin_eV": 0.31, "distance_to_the_conduction_bottom_of_the_other_spin_eV": 0.04, "hole_mass_mₑ": 3.9, "hole_masses_by_direction_mₑ": {"along b": 3.0, "along c": 3.5, "along a": 6.3}, "hole_density_of_states_mass_mₑ": 11, "effective_density_of_valence_states_at_300_K_per_cm3": 8.7e+20, "distance_to_the_next_valence_band_of_its_spin_eV": 0.0, "distance_to_the_valence_top_of_the_other_spin_eV": 0.01}, "structure": {"cell": {"a": 6.442, "b": 10.295, "c": 10.408}, "sites": [["Gd", "2a", 0, 0, 0], ["Gd", "4k", 0.25, 0.25, 0.2432], ["Ac", "2c", 0.5, 0, 0.5], ["V", "2b", 0, 0.5, 0], ["V", "2d", 0, 0, 0.5], ["V", "4k", 0.25, 0.25, 0.7624], ["O", "8l", 0.0766, 0.3366, 0.6732], ["O", "8l", 0.0786, 0.1581, 0.8493], ["O", "8l", 0.1609, 0.0935, 0.4075], ["O", "8l", 0.1696, 0.4095, 0.0898]], "relaxed_in": "r²SCAN", "starting_structure": "a guess, made by putting other elements into another crystal's structure, and relaxing or resizing it with learned potentials"}, "ground_state": {"method": "r²SCAN", "program": "dft", "energy_above_hull_meV_per_atom": 15, "magnetic_order": "ferrimagnetic", "kind_of_order_is_decided_in_this_method": false}, "notes_on_the_results": {"notes": ["The remaining notes are on the crystal's structure and ground state.", "The magnetic order is undecided, since the lowest states are too close to rank with confidence."], "on_the_method": {"known_error": "We have no test on magnets or on bands as narrow as its holes', whose masses depend strongly on the functional, and whose real carriers often hop as small polarons."}}, "run_times": {"this_property": ["r²SCAN single point with band energies, 6 runs (24 atoms, 120 k-points, spin-polarised): from 2.9 min (bands at 32 k-points) to 11 min (bands at 320 k-points) on 16 vCPUs (Intel Xeon), summing to 41 min.", "BoltzTraP2, band interpolation and Boltzmann transport (24 atoms, 21 bands, 527 irreducible k-points): 16 s on 4 vCPUs (AMD EPYC).", "Together these used 11 vCPU-hours."]}}